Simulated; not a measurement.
{"formula": "Ag3AuF12", "space_group": "P-1", "property": "Bader charges", "method": {"name": "r²SCAN, with Bader's analysis of the density", "program": "our DFT code", "known_error": "In our tests on over 100 crystals, our DFT code's and VASP's mean charges of an element differed by 0.01 e in the median, and by about 0.3 e at most, in perchlorates, where our DFT code's match a calculation with all the electrons."}, "notes": ["Sites are numbered by element in the order of the structure's list, and are given only where an element's atoms differ by 0.05 e or more.", "A Bader charge is not an oxidation state: in a salt it's usually smaller, and in an alloy it also counts how the atoms share the space.", "Our own script averages the atoms' charges, and gives any maximum of the density on a bond between two like atoms of a non-metal or metalloid to those atoms.", "Electrons between the atoms, as in an electride, count as an atom's unless the density has a maximum there.", "The values leave out spin–orbit coupling.", "The remaining notes are on the crystal's structure and ground state.", "Without a U, r²SCAN can turn an insulating oxide or halide with moments into a metal.", "r²SCAN can give a metal moments that are too large, or that the real one lacks, and can choose the wrong order."], "structure": {"cell": {"a": 5.248, "b": 5.722, "c": 7.834, "alpha": 79.6, "beta": 85.96, "gamma": 87.26}, "sites": [["Ag", "1a", 0, 0, 0], ["Ag", "1b", 0, 0, 0.5], ["Ag", "1e", 0.5, 0.5, 0], ["Au", "1h", 0.5, 0.5, 0.5], ["F", "2i", 0.1063, 0.0031, 0.746], ["F", "2i", 0.1812, 0.6596, 0.0733], ["F", "2i", 0.2272, 0.3475, 0.4152], ["F", "2i", 0.3428, 0.1962, 0.0611], ["F", "2i", 0.2936, 0.5211, 0.7079], ["F", "2i", 0.3629, 0.8093, 0.4026]], "relaxed_in": "r²SCAN", "starting_structure": "a guess, made by putting other elements into another crystal's structure, and relaxing or resizing it with learned potentials"}, "values": {"mean_charges_e": {"Ag": 1.43, "Au": 2.17, "F": -0.54}, "charges_of_unlike_sites_e": {"Ag1": 1.45, "Ag2": 1.31, "Ag3": 1.52, "F1": -0.57, "F2": -0.55, "F3": -0.52, "F4": -0.57, "F5": -0.51, "F6": -0.51}, "mean_basin_volumes_Å3": {"Ag": 14.4, "Au": 11.5, "F": 14.6}}, "ground_state": {"method": "r²SCAN", "program": "our DFT code", "energy_above_hull_meV_per_atom": 0, "magnetic_order": "ferrimagnetic", "kind_of_order_is_decided_in_this_method": false}, "run_times": {"this_property": ["Our DFT code, r²SCAN single point with Bader charges (16 atoms, 420 k-points, spin-polarised): 1.8 min on 16 vCPUs (AMD EPYC)."]}}